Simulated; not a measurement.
{"material": "Pn-3m Cu₂O(110) on F-43m BAs(110)", "family": "junctions of semiconductors and insulators", "design": {"substrate": "BAs", "film": "Cu2O", "fit": 1}, "method": "One abrupt interface between two stoichiometric slabs in vacuum, at 0 K, with the film strained to the substrate. Indices are on the axes of each space group's standard setting. Each crystal was relaxed beforehand in r²SCAN+rVV10 in VASP. The learned potential PET-MAD ranked its faces and endings, and with D3 chose the arrangement, and but for magnetic metals and some other magnets set the film's thinning and inner displacements and each slab's far face, which DFT holds as they are. r²SCAN+rVV10 in our DFT code (PAW, 480 eV, dipole correction) relaxed up to 6 Å on each side of the interface, and the same atoms of each slab alone, for up to three pairs of endings. The values are those of the pair with the highest work of separation less the cost of its two cuts, which is the potential's less what the bare slabs gain in DFT. Band edges are those of the unstrained bulk crystals in HSE06, plus any spin–orbit shift from r²SCAN in VASP, lined up by the atoms' potentials in each slab's middle, and followed to the interface along any field there.", "check_against_measurements": {"summary": "The valence offsets were compared with published measurements on 103 pairs, whatever face was measured, and the conduction offsets on 40, many of them derived from measured gaps. They were 0.91 and 0.93 eV off (root mean square). Half of the valence offsets were within 0.38 eV, but 19 missed by over 1 eV, and the worst by 3.9 eV. Sorted afterwards, those with a face that is said to be made neutral by a partly filled plane, or with a warning of a field, did no better than predicting no change, and those with a gap of over 6 eV were about 1.2 eV off. The work and the dipole are unchecked. About a fifth of the library was added after this comparison: most of its magnets, ordered alloys and semimetals, every crystal of over 24 atoms, and those with Pr, Nd or a noble gas.", "properties": {"valence offset": {"bar": "missed, with a mean error in a change of 0.92 eV, against a bar of 0.35 and 1.76 for predicting no change", "least_change_taken_as_resolved": "0.95 eV"}, "conduction offset": {"bar": "missed, with a mean error in a change of 0.70 eV, against a bar of 0.35 and 1.42 for predicting no change", "least_change_taken_as_resolved": "0.95 eV"}}}, "known_limit": "Our DFT code often warns that a k-mesh, which is shifted off Γ, lacks the crystal's symmetry. For 107 bulk crystals with that warning, the HSE06 gaps were within 0.1 eV of VASP's. Its effect on the slabs is untested.", "warnings": ["Nothing tests how far the two crystals would react in time, or whether this interface could be grown. Other faces, endings or oxygen contents can give very different values."], "caution": "Some of these results are doubtful; see the notes after them.", "substrate": {"formula": "BAs", "space_group": "F-43m", "lattice_lengths_A": [4.78, 4.78, 4.78], "face": "(110)", "cells_in_the_ending": 1, "outer_planes_before_relaxing": "BAs, BAs at 1.7 Å", "on_the_relaxed_bare_face": "each element's outermost atom lies at a depth of 0.0 Å for As and 0.5 Å for B", "hse06_gap_eV": 1.75, "r2scan_rvv10_gap_without_spin_orbit_coupling_eV": 1.34, "spin_orbit_coupling_included": true, "bare_ionisation_energy_eV": 5.45, "bare_electron_affinity_eV": 3.69}, "film": {"formula": "Cu2O", "space_group": "Pn-3m", "lattice_lengths_A": [4.24, 4.24, 4.24], "face": "(110)", "cells_in_the_ending": 1, "outer_planes_before_relaxing": "Cu, Cu₂O₂ at 1.5 Å, Cu₂ at 3.0 Å (the cut goes through a plane of Cu₂, and leaves it partly filled, with Cu)", "on_the_relaxed_bare_face": "each element's outermost atom lies at a depth of 0.0 Å for Cu and 0.2 Å for O", "note": "The lattice lengths are the unstrained crystal's, and the bare levels the strained film's.", "hse06_gap_eV": 1.95, "r2scan_rvv10_gap_without_spin_orbit_coupling_eV": 0.79, "spin_orbit_coupling_included": true, "bare_ionisation_energy_eV": 5.41, "bare_electron_affinity_eV": 3.46}, "fit": "2 cells of Cu₂O(110) on 3 of BAs(110), with [1-10] along [1-1-2], in 48.5 Å² and 180 atoms; the film is strained by −2.4% and −2.4% in the plane and +4.0% along its normal", "values": {"valence_offset_eV": -0.36, "conduction_offset_eV": -0.16, "work_of_separation_J_per_m2": 1.08, "shortest_distance_across_A": 2.1, "interface_dipole_eV": -0.39, "alignment": "staggered (type II), with the lower conduction edge in Cu₂O and the higher valence edge in BAs"}, "standard_errors": {}, "definitions": {"valence_offset_eV": "The film's valence edge less the substrate's.", "conduction_offset_eV": "The film's conduction edge less the substrate's.", "work_of_separation_J_per_m2": "The energy to part the interface into two relaxed slabs, with the film still strained.", "shortest_distance_across_A": "The shortest distance between an atom of the substrate and one of the film.", "interface_dipole_eV": "How far joining raises the film's levels against the substrate's, from where a common vacuum level puts them."}, "search": ["the learned potential PET-MAD, with D3's dispersion, relaxed 32 placings, and has a work of separation of 1.21 J/m² for this one", "BAs ends, before relaxing and in one cell of its face, in BAs, BAs at 1.7 Å", "Cu₂O ends, before relaxing and in one cell of its face, in Cu, Cu₂O₂ at 1.5 Å, Cu₂ at 3.0 Å (the cut goes through a plane of Cu₂, and leaves it partly filled, with Cu)"], "other_endings": [], "bonding": "shortest distance across 2.10 Å (Cu–B, the film's atom first); contacts within 1.17 times their covalent radii and 0.7 Å of both atoms' shortest: Cu–B 4.1 per nm² at 2.10–2.19 Å, Cu–As 8.3 per nm² at 2.59–2.83 Å", "structure": {"cell_A": [[3.38, 4.78, 0.0], [-6.761, 4.78, 0.0], [0.0, 0.0, 60.48]], "symbols": "B As B As B As B As B As B As B As B As B As B As B As B As B As B As B As B As B As B As B As B As B As B As B As B As B As B As B As B As B As B As B As B As B As B As B As B As B As B As B As B As B As B As Cu Cu Cu O O Cu Cu Cu Cu O O Cu Cu Cu Cu O O Cu Cu Cu Cu O O Cu Cu Cu Cu O O Cu Cu Cu Cu O O Cu Cu Cu Cu O O Cu Cu Cu Cu O O Cu Cu Cu Cu O O Cu Cu Cu Cu O O Cu Cu Cu Cu O O Cu Cu Cu Cu O O Cu Cu Cu Cu O O Cu Cu Cu Cu O O Cu Cu Cu Cu O O Cu Cu Cu Cu O O Cu", "substrate_atoms": 84, "positions_from_the_learned_potential_A": [[-1.69, 6.9, 7.13], [-3.38, 5.9, 6.6], [-3.38, 9.56, 8.43], [-5.07, 3.61, 8.44], [-1.69, 7.16, 10.14], [-3.38, 5.97, 10.13], [-3.38, 4.78, 11.82], [-1.69, 8.37, 11.82], [-1.69, 7.17, 13.51], [-3.38, 5.98, 13.51], [-3.38, 4.78, 15.2], [-5.07, 3.59, 15.2], [-1.69, 7.17, 16.89], [-3.38, 5.98, 16.89], [-3.38, 9.56, 18.58], [-5.07, 3.59, 18.58], [-1.69, 7.17, 20.27], [-3.38, 5.98, 20.27], [-3.38, 4.78, 21.96], [-5.07, 3.59, 21.96], [-1.69, 7.17, 23.65], [-3.38, 5.98, 23.65], [-3.38, 4.77, 25.33], [-1.69, 8.36, 25.33], [-1.68, 7.17, 27.0], [-3.38, 5.99, 27.03], [-3.36, 4.54, 28.43], [-1.71, 8.33, 28.75], [-5.07, 6.9, 7.13], [-0.0, 1.12, 6.6], [-0.0, 4.78, 8.43], [1.69, 3.61, 8.44], [-5.07, 7.16, 10.14], [0.0, 1.19, 10.13], [0.0, 0.0, 11.82], [1.69, 3.59, 11.82], [1.69, 2.39, 13.51], [0.0, 1.2, 13.51], [0.0, 0.0, 15.2], [1.69, 3.59, 15.2], [-5.07, 7.17, 16.89], [0.0, 1.2, 16.89], [-0.0, 4.78, 18.58], [1.69, 3.59, 18.58], [1.69, 2.39, 20.27], [0.0, 1.2, 20.27], [0.0, 0.0, 21.96], [1.69, 3.59, 21.96], [-5.07, 7.17, 23.65], [-0.0, 1.2, 23.65], [-3.38, 9.55, 25.32], [1.69, 3.58, 25.34], [1.68, 2.39, 27.02], [-0.0, 1.19, 27.03], [-3.38, 9.52, 28.64], [1.68, 3.49, 28.82], [-1.69, 2.12, 7.13], [-0.0, 5.9, 6.6], [-3.38, 4.78, 8.43], [-1.69, 3.61, 8.44], [-1.69, 2.38, 10.14], [0.0, 5.97, 10.13], [0.0, 4.78, 11.82], [-1.69, 3.59, 11.82], [-1.69, 2.39, 13.51], [0.0, 5.98, 13.51], [0.0, 4.78, 15.2], [-1.69, 3.59, 15.2], [-1.69, 2.39, 16.89], [0.0, 5.98, 16.89], [-3.38, 4.78, 18.58], [-1.69, 3.59, 18.58], [-1.69, 2.39, 20.27], [0.0, 5.98, 20.27], [0.0, 4.78, 21.96], [-1.69, 3.59, 21.96], [-1.69, 2.39, 23.65], [-0.0, 5.98, 23.65], [0.0, 4.77, 25.33], [-1.69, 3.58, 25.34], [-1.69, 2.37, 27.03], [-0.0, 5.98, 27.05], [-0.01, 4.54, 28.47], [-1.69, 3.49, 28.85], [0.23, 3.01, 53.88], [-0.05, 5.15, 52.95], [-1.88, 2.57, 52.95], [-5.1, 6.79, 53.18], [1.69, 5.57, 53.1], [2.52, 4.98, 51.59], [1.0, 2.48, 51.49], [-1.67, 2.58, 50.02], [0.01, 4.96, 50.03], [-3.41, 9.18, 50.04], [0.09, 3.12, 50.02], [0.89, 2.56, 48.48], [2.58, 4.95, 48.48], [0.04, 4.95, 46.92], [-1.65, 2.56, 46.92], [-5.08, 6.78, 46.92], [1.78, 5.51, 46.92], [2.58, 4.95, 45.36], [0.89, 2.56, 45.36], [-1.65, 2.55, 43.8], [0.04, 4.95, 43.8], [-3.39, 9.17, 43.8], [0.09, 3.12, 43.8], [0.89, 2.56, 42.25], [2.58, 4.95, 42.24], [0.04, 4.95, 40.69], [-1.65, 2.56, 40.69], [-5.08, 6.78, 40.69], [1.78, 5.51, 40.69], [2.58, 4.95, 39.13], [0.89, 2.56, 39.13], [-1.65, 2.55, 37.57], [0.04, 4.95, 37.57], [-3.39, 9.17, 37.57], [0.09, 3.12, 37.57], [0.89, 2.56, 36.01], [2.58, 4.95, 36.01], [-0.01, 4.88, 34.48], [-1.71, 2.52, 34.46], [-5.0, 6.81, 34.51], [1.71, 5.48, 34.5], [2.61, 4.98, 32.98], [0.9, 2.54, 32.98], [-1.79, 2.47, 31.38], [0.05, 4.73, 31.38], [-3.24, 9.4, 31.47], [0.01, 2.9, 31.45], [0.23, 1.41, 30.08], [-3.15, 5.4, 53.88], [-3.43, 7.54, 52.95], [-5.26, 4.96, 52.95], [-1.72, 4.4, 53.18], [-1.69, 7.96, 53.1], [-0.86, 7.37, 51.59], [-2.38, 4.87, 51.49], [-5.05, 4.97, 50.02], [-3.37, 7.35, 50.03], [-0.03, 6.79, 50.04], [-3.29, 5.51, 50.02], [-2.49, 4.95, 48.48], [-0.8, 7.34, 48.48], [-3.34, 7.34, 46.92], [-5.03, 4.95, 46.92], [-1.7, 4.39, 46.92], [-1.6, 7.9, 46.92], [-0.8, 7.34, 45.36], [-2.49, 4.95, 45.36], [-5.03, 4.95, 43.8], [-3.34, 7.34, 43.8], [-0.01, 6.78, 43.8], [-3.29, 5.51, 43.8], [-2.49, 4.95, 42.25], [-0.8, 7.34, 42.24], [-3.34, 7.34, 40.69], [-5.03, 4.95, 40.69], [-1.7, 4.39, 40.69], [-1.6, 7.9, 40.69], [-0.8, 7.34, 39.13], [-2.49, 4.95, 39.13], [-5.03, 4.95, 37.57], [-3.34, 7.34, 37.57], [-0.01, 6.78, 37.57], [-3.29, 5.51, 37.57], [-2.49, 4.95, 36.01], [-0.8, 7.34, 36.01], [-3.27, 7.41, 34.46], [-4.94, 4.98, 34.45], [-1.76, 4.35, 34.44], [-1.52, 7.93, 34.43], [-0.73, 7.27, 32.9], [-2.49, 4.97, 32.87], [-4.83, 5.02, 31.59], [-3.41, 7.55, 31.61], [-0.1, 6.54, 31.35], [-3.15, 5.71, 31.34], [-1.73, 6.51, 30.15]], "relaxed_positions_A": [[-1.69, 6.9, 7.13], [-3.38, 5.9, 6.6], [-3.38, 9.56, 8.43], [-5.07, 3.61, 8.44], [-1.69, 7.16, 10.14], [-3.38, 5.97, 10.13], [-3.38, 4.78, 11.82], [-1.69, 8.37, 11.82], [-1.69, 7.17, 13.51], [-3.38, 5.98, 13.51], [-3.38, 4.78, 15.2], [-5.07, 3.59, 15.2], [-1.69, 7.17, 16.89], [-3.38, 5.98, 16.89], [-3.38, 9.56, 18.58], [-5.07, 3.59, 18.58], [-1.69, 7.17, 20.27], [-3.38, 5.98, 20.27], [-3.38, 4.78, 21.96], [-5.07, 3.59, 21.96], [-1.69, 7.17, 23.65], [-3.38, 5.98, 23.65], [-3.4, 4.77, 25.34], [-1.71, 8.36, 25.34], [-1.72, 7.15, 27.0], [-3.42, 5.98, 27.05], [-3.41, 4.5, 28.44], [-1.73, 8.23, 28.81], [-5.07, 6.9, 7.13], [-0.0, 1.12, 6.6], [-0.0, 4.78, 8.43], [1.69, 3.61, 8.44], [-5.07, 7.16, 10.14], [0.0, 1.19, 10.13], [0.0, 0.0, 11.82], [1.69, 3.59, 11.82], [1.69, 2.39, 13.51], [0.0, 1.2, 13.51], [0.0, 0.0, 15.2], [1.69, 3.59, 15.2], [-5.07, 7.17, 16.89], [0.0, 1.2, 16.89], [0.0, 4.78, 18.58], [1.69, 3.59, 18.58], [1.69, 2.39, 20.27], [0.0, 1.2, 20.27], [0.0, 0.0, 21.96], [1.69, 3.59, 21.96], [-5.07, 7.17, 23.65], [0.0, 1.2, 23.65], [-3.4, 9.55, 25.33], [1.68, 3.58, 25.35], [1.65, 2.41, 27.05], [-0.02, 1.19, 27.05], [-3.39, 9.47, 28.69], [1.6, 3.53, 28.84], [-1.69, 2.12, 7.13], [-0.0, 5.9, 6.6], [-3.38, 4.78, 8.43], [-1.69, 3.61, 8.44], [-1.69, 2.38, 10.14], [0.0, 5.97, 10.13], [0.0, 4.78, 11.82], [-1.69, 3.59, 11.82], [-1.69, 2.39, 13.51], [0.0, 5.98, 13.51], [0.0, 4.78, 15.2], [-1.69, 3.59, 15.2], [-1.69, 2.39, 16.89], [0.0, 5.98, 16.89], [-3.38, 4.78, 18.58], [-1.69, 3.59, 18.58], [-1.69, 2.39, 20.27], [0.0, 5.98, 20.27], [0.0, 4.78, 21.96], [-1.69, 3.59, 21.96], [-1.69, 2.39, 23.65], [0.0, 5.98, 23.65], [-0.01, 4.77, 25.34], [-1.7, 3.58, 25.35], [-1.71, 2.37, 27.01], [-0.03, 5.97, 27.04], [-0.1, 4.71, 28.65], [-1.73, 3.47, 28.86], [0.29, 3.04, 53.87], [0.01, 5.18, 52.95], [-1.81, 2.61, 52.95], [-5.04, 6.82, 53.18], [1.76, 5.6, 53.09], [2.59, 5.02, 51.58], [1.06, 2.52, 51.49], [-1.6, 2.61, 50.02], [0.07, 4.99, 50.02], [-3.34, 9.21, 50.03], [0.15, 3.16, 50.01], [0.95, 2.59, 48.48], [2.64, 4.98, 48.47], [0.1, 4.98, 46.91], [-1.59, 2.59, 46.91], [-5.02, 6.81, 46.92], [1.85, 5.54, 46.92], [2.64, 4.98, 45.36], [0.95, 2.59, 45.36], [-1.59, 2.59, 43.8], [0.1, 4.98, 43.8], [-3.33, 9.2, 43.8], [0.16, 3.15, 43.8], [0.95, 2.59, 42.24], [2.64, 4.98, 42.24], [0.1, 4.98, 40.68], [-1.59, 2.59, 40.68], [-5.02, 6.81, 40.68], [1.85, 5.54, 40.68], [2.64, 4.98, 39.12], [0.95, 2.59, 39.12], [-1.59, 2.59, 37.56], [0.1, 4.98, 37.56], [-3.33, 9.2, 37.56], [0.16, 3.15, 37.56], [0.95, 2.59, 36.01], [2.64, 4.98, 36.0], [0.05, 4.91, 34.46], [-1.65, 2.54, 34.42], [-4.9, 6.84, 34.52], [1.79, 5.49, 34.46], [2.69, 5.04, 32.91], [1.0, 2.57, 33.0], [-1.7, 2.48, 31.52], [0.18, 4.77, 31.41], [-3.1, 9.47, 31.4], [0.1, 2.94, 31.47], [0.3, 1.43, 30.1], [-3.09, 5.43, 53.87], [-3.37, 7.57, 52.95], [-5.19, 5.0, 52.95], [-1.66, 4.43, 53.18], [-1.62, 7.99, 53.09], [-0.79, 7.41, 51.58], [-2.32, 4.91, 51.49], [-4.98, 5.0, 50.02], [-3.31, 7.38, 50.02], [0.04, 6.82, 50.03], [-3.23, 5.55, 50.01], [-2.43, 4.98, 48.48], [-0.74, 7.37, 48.47], [-3.28, 7.37, 46.91], [-4.97, 4.98, 46.91], [-1.64, 4.42, 46.92], [-1.53, 7.93, 46.92], [-0.74, 7.37, 45.36], [-2.43, 4.98, 45.36], [-4.97, 4.98, 43.8], [-3.28, 7.37, 43.8], [0.05, 6.81, 43.8], [-3.22, 5.54, 43.8], [-2.43, 4.98, 42.24], [-0.74, 7.37, 42.24], [-3.28, 7.37, 40.68], [-4.97, 4.98, 40.68], [-1.64, 4.42, 40.68], [-1.53, 7.93, 40.68], [-0.74, 7.37, 39.12], [-2.43, 4.98, 39.12], [-4.97, 4.98, 37.56], [-3.28, 7.37, 37.56], [0.05, 6.81, 37.56], [-3.22, 5.54, 37.56], [-2.43, 4.98, 36.01], [-0.74, 7.37, 36.0], [-3.18, 7.44, 34.43], [-4.87, 5.01, 34.45], [-1.7, 4.38, 34.43], [-1.44, 7.97, 34.42], [-0.7, 7.28, 32.87], [-2.38, 5.02, 32.83], [-4.67, 5.1, 31.56], [-3.14, 7.6, 31.5], [-0.02, 6.58, 31.33], [-2.99, 5.77, 31.26], [-1.42, 5.91, 29.93]], "largest_force_eV_per_A": 0.036}, "notes_on_the_results": {"warnings": ["Cu₂O's bare levels, and so the dipole, are those of its partly filled plane, and may be far from a real surface's. So may the line-up, where the crystals hardly bond.", "The joined cell has rearranged, moving an atom of Cu in Cu₂O by 1.6 Å, and another search could end elsewhere.", "Alone, the slab of Cu₂O has rearranged, moving an atom of Cu by 1.9 Å. Its bare levels are that slab's, and the work is measured against it."]}, "run_times": ["structure search with the learned potential PET-MAD and D3 (180 atoms): 538 s on 16 vCPUs (AMD EPYC).", "r²SCAN+rVV10 potentials and edges of a bulk crystal in our DFT code, 2 runs (2 to 6 atoms): 4 to 6 s each on 16 vCPUs (AMD EPYC).", "HSE06 band edges of a bulk crystal in our DFT code, 2 runs (2 to 6 atoms): 8 to 9 s each on 16 vCPUs (AMD EPYC, Intel Xeon).", "r²SCAN+rVV10 relaxation of a slab in our DFT code, 3 runs (84 to 180 atoms): 62 to 1,271 s each on 16 vCPUs (AMD EPYC, Intel Xeon).", "r²SCAN+rVV10 single point of a slab in our DFT code, 3 runs (84 to 180 atoms): 126 to 549 s each on 16 vCPUs (AMD EPYC, Intel Xeon)."]}